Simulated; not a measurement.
{"material": "R-3m CaGa₂As₂(10-14) on P4mm PbTiO₃(100)", "family": "junctions of semiconductors and insulators", "design": {"substrate": "PbTiO3", "film": "CaGa2As2", "fit": 1}, "method": "One abrupt interface between two stoichiometric slabs in vacuum, at 0 K, with the film strained to the substrate. Each crystal was relaxed beforehand in r²SCAN+rVV10 in VASP. The learned potential PET-MAD ranked its faces and endings, and with D3 chose the arrangement, and but for a ferromagnet set the film's thinning and inner displacements and each slab's far face, which DFT holds as they are. r²SCAN+rVV10 in our DFT code (PAW, 480 eV, dipole correction) relaxed up to 6 Å on each side of the interface, and the same atoms of each slab alone, for up to three pairs of endings. The values are those of the pair with the highest work of separation less what its two cuts cost in the potential. Band edges are those of the unstrained bulk crystals in HSE06, plus any spin–orbit shift from r²SCAN in VASP, lined up by the atoms' potentials in each slab's middle, and followed to the interface along any field there.", "check_against_measurements": {"summary": "The valence offsets were compared with published measurements on 103 pairs, whatever face was measured, and the conduction offsets on 40, many of them derived from measured gaps. They were 0.91 and 0.93 eV off (root mean square). Half of the valence offsets were within 0.38 eV, but 19 missed by over 1 eV, and the worst by 3.9 eV. Sorted afterwards, those with a face that is said to be made neutral by a partly filled plane, or with a warning of a field, did no better than predicting no change, and those with a gap of over 6 eV were about 1.2 eV off. The work and the dipole are unchecked. About a fifth of the library was added after this comparison: most of its magnets, ordered alloys and semimetals, every crystal of over 24 atoms, and those with Pr, Nd or a noble gas.", "properties": {"valence offset": {"bar": "missed, with a mean error in a change of 0.92 eV, against a bar of 0.35 and 1.76 for predicting no change", "least_change_taken_as_resolved": "0.95 eV"}, "conduction offset": {"bar": "missed, with a mean error in a change of 0.70 eV, against a bar of 0.35 and 1.42 for predicting no change", "least_change_taken_as_resolved": "0.95 eV"}}}, "warnings": ["Nothing tests whether the two crystals would react, or whether this interface could be grown. Other faces, endings or oxygen contents can give very different values."], "caution": "Some of these results are doubtful; see the notes after them.", "substrate": {"formula": "PbTiO3", "space_group": "P4mm", "lattice_lengths_A": [3.895, 3.895, 4.133], "face": "(100)", "cells_in_the_ending": 1, "outer_planes_before_relaxing": "TiO₂, PbO at 1.9 Å", "hse06_gap_eV": 2.86, "spin_orbit_coupling_included": true, "bare_ionisation_energy_eV": 6.12, "bare_electron_affinity_eV": 3.27}, "film": {"formula": "CaGa2As2", "space_group": "R-3m", "lattice_lengths_A": [3.976, 3.976, 24.89], "face": "(10-14)", "cells_in_the_ending": 1, "outer_planes_before_relaxing": "Ga, CaAs₂ at 0.6 Å, Ga at 1.2 Å", "hse06_gap_eV": 0.4, "spin_orbit_coupling_included": true, "bare_ionisation_energy_eV": 3.31, "bare_electron_affinity_eV": 2.91}, "fit": "2 cells of CaGa₂As₂(10-14) on 5 of PbTiO₃(100), with [1-210] along [001], in 80.5 Å² and 205 atoms; the film is strained by +3.9% and +2.7% in the plane and −0.8% along its normal", "values": {"valence_offset_eV": 3.05, "conduction_offset_eV": 0.6, "work_of_separation_J_per_m2": 1.15, "shortest_distance_across_A": 2.11, "interface_dipole_eV": 0.24, "alignment": "a broken gap (type III), with the lower conduction edge in PbTiO₃ and the higher valence edge in CaGa₂As₂"}, "standard_errors": {"valence_offset_eV": 0.2, "conduction_offset_eV": 0.2}, "definitions": {"valence_offset_eV": "The film's valence edge less the substrate's.", "conduction_offset_eV": "The film's conduction edge less the substrate's.", "work_of_separation_J_per_m2": "The energy to part the interface into two relaxed slabs, with the film still strained.", "shortest_distance_across_A": "The shortest distance between an atom of the substrate and one of the film.", "interface_dipole_eV": "How far joining raises the film's levels against the substrate's, from where a common vacuum level puts them.", "standard_errors": "Rough allowances for tied endings, a field in a slab or charge in r²SCAN's bands. They aren't statistical, and leave out the method's own error."}, "search": ["the learned potential PET-MAD, with D3's dispersion, relaxed 32 placings of 2 pairs of endings, and has a work of separation of 1.19 J/m² for this one", "PbTiO₃ ends, before relaxing and in one cell of its face, in TiO₂, PbO at 1.9 Å", "CaGa₂As₂ ends, before relaxing and in one cell of its face, in Ga, CaAs₂ at 0.6 Å, Ga at 1.2 Å"], "other_endings": ["in the same DFT with PbTiO₃ ending in PbO, TiO₂ at 1.9 Å, which ranks 0.39 J/m² behind: valence offset +2.80 eV, conduction offset +0.34 eV, dipole +0.98 eV and work of separation 0.76 J/m²"], "bonding": "shortest distance across 2.11 Å (Ga–O, the film's atom first); contacts within 1.17 times their covalent radii and 0.7 Å of both atoms' shortest: Ga–O 2.5 per nm² at 2.11–2.14 Å, Ca–O 9.9 per nm² at 2.31–2.79 Å, As–Ti 5.0 per nm² at 2.70–3.09 Å", "structure": {"cell_A": [[0.0, 4.133, 0.0], [-19.477, 0.0, 0.0], [0.0, 0.0, 56.0]], "symbols": "Pb O Ti O O Pb O Ti O O Pb O Ti O O Pb O Ti O O Pb O Ti O O Pb O Ti O O Pb O Ti O O Pb O Ti O O Pb O Ti O O Pb O Ti O O Pb O Ti O O Pb O Ti O O Pb O Ti O O Pb O Ti O O Pb O Ti O O Pb O Ti O O Pb O Ti O O Pb O Ti O O Pb O Ti O O Pb O Ti O O Pb O Ti O O Pb O Ti O O Pb O Ti O O Pb O Ti O O Pb O Ti O O Ga As Ca As Ga Ga As Ca As Ga Ga As Ca As Ga Ga As Ca As Ga Ga As Ca As Ga Ga As Ca As Ga Ga As Ca As Ga Ga As Ca As Ga Ga As Ca As Ga Ga As Ca As Ga Ga As Ca As Ga Ga As Ca As Ga Ga As Ca As Ga Ga As Ca As Ga Ga As Ca As Ga Ga As Ca As Ga", "substrate_atoms": 125, "positions_from_the_learned_potential_A": [[-15.57, 3.96, 7.49], [-13.64, 2.58, 7.48], [-13.63, 2.21, 9.32], [-13.64, 0.44, 9.34], [-15.58, 2.58, 9.35], [-15.57, 4.12, 11.35], [-13.64, 2.56, 11.33], [-13.63, 2.23, 13.26], [-13.63, 0.44, 13.26], [-15.58, 2.54, 13.26], [-15.58, 0.02, 15.21], [-13.63, 2.54, 15.21], [-13.63, 2.23, 17.16], [-13.63, 0.44, 17.16], [-15.58, 2.54, 17.16], [-15.58, 0.02, 19.1], [-13.63, 2.54, 19.1], [-13.65, 2.24, 21.03], [-13.6, 0.46, 21.09], [-15.55, 2.55, 21.03], [-15.59, 0.02, 22.97], [-13.62, 2.58, 23.0], [-13.85, 2.24, 24.94], [-13.64, 0.46, 24.98], [-15.68, 2.49, 24.83], [-11.68, 3.96, 7.49], [-9.74, 2.58, 7.48], [-9.73, 2.21, 9.32], [-9.74, 0.44, 9.34], [-11.69, 2.58, 9.35], [-11.68, 4.12, 11.35], [-9.74, 2.56, 11.33], [-9.74, 2.23, 13.26], [-9.74, 0.44, 13.26], [-11.69, 2.54, 13.26], [-11.69, 0.02, 15.21], [-9.74, 2.54, 15.21], [-9.74, 2.23, 17.16], [-9.74, 0.44, 17.16], [-11.69, 2.54, 17.16], [-11.69, 0.02, 19.1], [-9.74, 2.54, 19.1], [-9.73, 2.24, 21.06], [-9.73, 0.47, 21.11], [-11.67, 2.58, 21.1], [-11.79, 0.01, 22.96], [-9.76, 2.55, 23.12], [-9.85, 2.28, 25.0], [-9.69, 0.42, 25.27], [-11.74, 2.49, 25.11], [-7.78, 3.96, 7.49], [-5.85, 2.58, 7.48], [-5.84, 2.21, 9.32], [-5.85, 0.44, 9.34], [-7.79, 2.58, 9.35], [-7.78, 4.12, 11.35], [-5.85, 2.56, 11.33], [-5.84, 2.23, 13.26], [-5.84, 0.44, 13.26], [-7.79, 2.54, 13.26], [-7.79, 0.02, 15.21], [-5.84, 2.54, 15.21], [-5.84, 2.23, 17.16], [-5.84, 0.44, 17.16], [-7.79, 2.54, 17.16], [-7.79, 0.02, 19.1], [-5.84, 2.54, 19.1], [-5.86, 2.24, 21.05], [-5.85, 0.46, 21.11], [-7.79, 2.57, 21.14], [-7.78, 4.12, 23.12], [-5.75, 2.57, 23.07], [-5.91, 2.26, 25.01], [-5.65, 0.47, 25.02], [-7.73, 2.47, 25.01], [-3.89, 3.96, 7.49], [-1.95, 2.58, 7.48], [-1.94, 2.21, 9.32], [-1.95, 0.44, 9.34], [-3.9, 2.58, 9.35], [-3.89, 4.12, 11.35], [-1.95, 2.56, 11.33], [-1.95, 2.23, 13.26], [-1.95, 0.44, 13.26], [-3.9, 2.54, 13.26], [-3.9, 0.02, 15.21], [-1.95, 2.54, 15.21], [-1.95, 2.23, 17.16], [-1.95, 0.44, 17.16], [-3.9, 2.54, 17.16], [-3.9, 0.02, 19.1], [-1.95, 2.54, 19.1], [-1.96, 2.23, 21.0], [-1.97, 0.45, 21.02], [-3.92, 2.56, 21.02], [-3.94, 0.03, 22.92], [-2.05, 2.55, 22.93], [-1.82, 2.26, 24.78], [-1.87, 0.46, 24.96], [-3.65, 2.5, 25.18], [-19.47, 3.96, 7.49], [-17.53, 2.58, 7.48], [-17.53, 2.21, 9.32], [-17.54, 0.44, 9.34], [-0.0, 2.58, 9.35], [-19.47, 4.12, 11.35], [-17.53, 2.56, 11.33], [-17.53, 2.23, 13.26], [-17.53, 0.44, 13.26], [0.0, 2.54, 13.26], [0.0, 0.02, 15.21], [-17.53, 2.54, 15.21], [-17.53, 2.23, 17.16], [-17.53, 0.44, 17.16], [0.0, 2.54, 17.16], [0.0, 0.02, 19.1], [-17.53, 2.54, 19.1], [-17.53, 2.22, 21.0], [-17.51, 0.44, 21.03], [-0.0, 2.53, 21.05], [-0.01, 0.1, 22.92], [-17.44, 2.52, 22.93], [-17.6, 2.25, 24.79], [-17.66, 0.44, 25.04], [-19.43, 2.52, 24.5], [-18.21, 2.41, 48.52], [-16.75, 0.35, 48.52], [-14.42, 2.41, 48.38], [-2.51, 0.35, 48.41], [-1.16, 2.41, 47.89], [-16.48, 0.35, 45.98], [-15.02, 2.42, 45.5], [-12.69, 0.35, 45.45], [-0.64, 2.42, 45.36], [-18.68, 0.35, 44.85], [-14.77, 2.41, 43.01], [-13.31, 0.35, 42.52], [-1.27, 2.43, 42.44], [-18.44, 0.37, 42.36], [-16.97, 2.45, 41.88], [-13.06, 0.34, 40.02], [-1.86, 2.42, 39.53], [-19.03, 0.36, 39.45], [-16.72, 2.44, 39.37], [-15.26, 0.38, 38.89], [-1.61, 2.41, 37.03], [-0.15, 0.35, 36.54], [-17.32, 2.43, 36.46], [-15.01, 0.37, 36.39], [-13.55, 2.45, 35.9], [-19.38, 0.34, 34.04], [-17.91, 2.42, 33.56], [-15.61, 0.36, 33.48], [-13.3, 2.44, 33.4], [-2.1, 0.38, 32.91], [-17.64, 2.43, 31.01], [-16.15, 0.36, 30.58], [-13.85, 2.43, 30.43], [-1.84, 0.37, 30.35], [-0.37, 2.43, 29.82], [-15.73, 0.36, 28.04], [-14.27, 2.43, 27.6], [-3.68, 0.36, 26.39], [-0.08, 2.42, 27.32], [-18.06, 0.34, 27.12], [-8.47, 2.41, 48.52], [-7.01, 0.35, 48.52], [-4.68, 2.41, 48.38], [-12.25, 0.35, 48.41], [-10.9, 2.41, 47.89], [-6.74, 0.35, 45.98], [-5.28, 2.42, 45.5], [-2.95, 0.35, 45.45], [-10.38, 2.42, 45.36], [-8.94, 0.35, 44.85], [-5.04, 2.41, 43.01], [-3.57, 0.35, 42.52], [-11.0, 2.43, 42.44], [-8.7, 0.37, 42.36], [-7.23, 2.45, 41.88], [-3.32, 0.34, 40.02], [-11.6, 2.42, 39.53], [-9.29, 0.36, 39.45], [-6.99, 2.44, 39.37], [-5.52, 0.38, 38.89], [-11.35, 2.41, 37.03], [-9.89, 0.35, 36.54], [-7.58, 2.43, 36.46], [-5.27, 0.37, 36.39], [-3.81, 2.45, 35.9], [-9.64, 0.34, 34.04], [-8.17, 2.42, 33.56], [-5.87, 0.36, 33.48], [-3.56, 2.44, 33.4], [-11.84, 0.38, 32.91], [-7.94, 2.43, 31.12], [-6.55, 0.37, 30.65], [-4.08, 2.44, 30.38], [-11.61, 0.37, 30.46], [-10.18, 2.44, 30.15], [-6.6, 0.38, 28.21], [-5.35, 2.45, 27.68], [-12.06, 0.29, 26.71], [-10.09, 2.43, 27.71], [-8.79, 0.36, 27.17]], "relaxed_positions_A": [[-15.57, 3.96, 7.49], [-13.64, 2.58, 7.48], [-13.63, 2.21, 9.32], [-13.64, 0.44, 9.34], [-15.58, 2.58, 9.35], [-15.57, 4.12, 11.35], [-13.64, 2.56, 11.33], [-13.63, 2.23, 13.26], [-13.63, 0.44, 13.26], [-15.58, 2.54, 13.26], [-15.58, 0.02, 15.21], [-13.63, 2.54, 15.21], [-13.63, 2.23, 17.16], [-13.63, 0.44, 17.16], [-15.58, 2.54, 17.16], [-15.58, 0.02, 19.1], [-13.63, 2.54, 19.1], [-13.64, 2.24, 21.04], [-13.61, 0.45, 21.08], [-15.56, 2.55, 21.02], [-15.56, 0.02, 22.99], [-13.64, 2.58, 23.0], [-13.8, 2.24, 24.96], [-13.62, 0.45, 25.0], [-15.67, 2.5, 24.82], [-11.68, 3.96, 7.49], [-9.74, 2.58, 7.48], [-9.73, 2.21, 9.32], [-9.74, 0.44, 9.34], [-11.69, 2.58, 9.35], [-11.68, 4.12, 11.35], [-9.74, 2.56, 11.33], [-9.74, 2.23, 13.26], [-9.74, 0.44, 13.26], [-11.69, 2.54, 13.26], [-11.69, 0.02, 15.21], [-9.74, 2.54, 15.21], [-9.74, 2.23, 17.16], [-9.74, 0.44, 17.16], [-11.69, 2.54, 17.16], [-11.69, 0.02, 19.1], [-9.74, 2.54, 19.1], [-9.74, 2.24, 21.07], [-9.73, 0.47, 21.11], [-11.67, 2.56, 21.08], [-11.78, -0.01, 22.99], [-9.77, 2.53, 23.12], [-9.81, 2.26, 25.0], [-9.71, 0.43, 25.27], [-11.75, 2.51, 25.09], [-7.78, 3.96, 7.49], [-5.85, 2.58, 7.48], [-5.84, 2.21, 9.32], [-5.85, 0.44, 9.34], [-7.79, 2.58, 9.35], [-7.78, 4.12, 11.35], [-5.85, 2.56, 11.33], [-5.84, 2.23, 13.26], [-5.84, 0.44, 13.26], [-7.79, 2.54, 13.26], [-7.79, 0.02, 15.21], [-5.84, 2.54, 15.21], [-5.84, 2.23, 17.16], [-5.84, 0.44, 17.16], [-7.79, 2.54, 17.16], [-7.79, 0.02, 19.1], [-5.84, 2.54, 19.1], [-5.85, 2.24, 21.06], [-5.85, 0.46, 21.1], [-7.79, 2.57, 21.13], [-7.77, 4.12, 23.09], [-5.76, 2.57, 23.08], [-5.91, 2.25, 25.02], [-5.66, 0.47, 25.04], [-7.76, 2.47, 25.02], [-3.89, 3.96, 7.49], [-1.95, 2.58, 7.48], [-1.94, 2.21, 9.32], [-1.95, 0.44, 9.34], [-3.9, 2.58, 9.35], [-3.89, 4.12, 11.35], [-1.95, 2.56, 11.33], [-1.95, 2.23, 13.26], [-1.95, 0.44, 13.26], [-3.9, 2.54, 13.26], [-3.9, 0.02, 15.21], [-1.95, 2.54, 15.21], [-1.95, 2.23, 17.16], [-1.95, 0.44, 17.16], [-3.9, 2.54, 17.16], [-3.9, 0.02, 19.1], [-1.95, 2.54, 19.1], [-1.95, 2.23, 21.01], [-1.97, 0.45, 21.02], [-3.92, 2.56, 21.03], [-3.92, 0.03, 22.94], [-2.03, 2.55, 22.94], [-1.81, 2.26, 24.79], [-1.87, 0.46, 24.95], [-3.67, 2.51, 25.16], [-19.47, 3.96, 7.49], [-17.53, 2.58, 7.48], [-17.53, 2.21, 9.32], [-17.54, 0.44, 9.34], [-0.0, 2.58, 9.35], [-19.47, 4.12, 11.35], [-17.53, 2.56, 11.33], [-17.53, 2.23, 13.26], [-17.53, 0.44, 13.26], [0.0, 2.54, 13.26], [0.0, 0.02, 15.21], [-17.53, 2.54, 15.21], [-17.53, 2.23, 17.16], [-17.53, 0.44, 17.16], [0.0, 2.54, 17.16], [0.0, 0.02, 19.1], [-17.53, 2.54, 19.1], [-17.52, 2.22, 21.0], [-17.51, 0.44, 21.02], [-0.0, 2.53, 21.04], [-0.0, 0.1, 22.95], [-17.46, 2.53, 22.93], [-17.56, 2.25, 24.78], [-17.65, 0.44, 25.07], [-19.43, 2.51, 24.53], [-18.22, 2.41, 48.55], [-16.76, 0.35, 48.55], [-14.43, 2.41, 48.41], [-2.53, 0.35, 48.43], [-1.18, 2.41, 47.92], [-16.49, 0.35, 46.0], [-15.03, 2.42, 45.53], [-12.7, 0.35, 45.48], [-0.66, 2.42, 45.39], [-18.69, 0.36, 44.88], [-14.79, 2.41, 43.03], [-13.32, 0.35, 42.55], [-1.28, 2.43, 42.47], [-18.45, 0.38, 42.39], [-16.99, 2.45, 41.9], [-13.07, 0.34, 40.05], [-1.87, 2.42, 39.56], [-19.04, 0.36, 39.48], [-16.74, 2.44, 39.4], [-15.27, 0.38, 38.92], [-1.62, 2.41, 37.06], [-0.16, 0.35, 36.57], [-17.33, 2.43, 36.49], [-15.02, 0.38, 36.42], [-13.56, 2.45, 35.93], [-19.39, 0.34, 34.07], [-17.92, 2.42, 33.59], [-15.62, 0.36, 33.51], [-13.31, 2.44, 33.43], [-2.11, 0.38, 32.94], [-17.66, 2.43, 31.04], [-16.17, 0.37, 30.57], [-13.86, 2.44, 30.46], [-1.84, 0.37, 30.4], [-0.39, 2.44, 29.89], [-15.76, 0.36, 28.03], [-14.29, 2.43, 27.6], [-3.68, 0.35, 26.4], [-0.12, 2.43, 27.37], [-18.12, 0.35, 27.13], [-8.48, 2.41, 48.55], [-7.02, 0.35, 48.55], [-4.69, 2.41, 48.41], [-12.27, 0.35, 48.43], [-10.91, 2.41, 47.92], [-6.75, 0.35, 46.0], [-5.29, 2.42, 45.53], [-2.96, 0.35, 45.48], [-10.39, 2.42, 45.39], [-8.95, 0.36, 44.88], [-5.05, 2.41, 43.03], [-3.58, 0.35, 42.55], [-11.02, 2.43, 42.47], [-8.71, 0.38, 42.39], [-7.25, 2.45, 41.9], [-3.34, 0.34, 40.05], [-11.61, 2.42, 39.56], [-9.3, 0.36, 39.48], [-7.0, 2.44, 39.4], [-5.53, 0.38, 38.92], [-11.36, 2.41, 37.06], [-9.9, 0.35, 36.57], [-7.59, 2.43, 36.49], [-5.29, 0.38, 36.42], [-3.82, 2.45, 35.93], [-9.65, 0.34, 34.07], [-8.19, 2.42, 33.59], [-5.88, 0.36, 33.51], [-3.57, 2.44, 33.43], [-11.85, 0.38, 32.94], [-7.94, 2.44, 31.15], [-6.55, 0.37, 30.66], [-4.08, 2.44, 30.4], [-11.62, 0.37, 30.48], [-10.2, 2.44, 30.2], [-6.6, 0.37, 28.22], [-5.34, 2.44, 27.69], [-12.05, 0.27, 26.72], [-10.07, 2.42, 27.73], [-8.77, 0.35, 27.19]], "largest_force_eV_per_A": 0.051}, "notes_on_the_results": {"known_limit": "The crystals have begun to react or mix, which the values include, where atoms have lost at least half of their shortest bonds to their own crystal and are bonded to the other: 1 Ca of CaGa₂As₂ (from As to O). Where a line on other endings gives only their values, their warnings weren't printed. Such an ending may have a field, charge in its bands, next to no gap or rearranged atoms, as about half of those in a test of junctions did. Our DFT code often warns that a k-mesh, which is shifted off Γ, lacks the crystal's symmetry. For 107 bulk crystals with that warning, the HSE06 gaps were within 0.1 eV of VASP's. Its effect on the slabs is untested.", "warnings": ["In r²SCAN's narrower gaps the two crystals' bands overlap, so charge that passes between them may make the offsets too small.", "The interface has rearranged, moving an atom of Ca in CaGa₂As₂ by 1.7 Å. The work includes that, and another search could end elsewhere."]}, "run_times": ["structure search with the learned potential PET-MAD and D3 (205 atoms): 370 s on 16 vCPUs (Intel Xeon).", "r²SCAN+rVV10 potentials and edges of a bulk crystal in our DFT code, 2 runs (5 atoms): 4 to 6 s each on 16 vCPUs (AMD EPYC).", "HSE06 band edges of a bulk crystal in our DFT code, 2 runs (5 atoms): 10 to 18 s each on 16 vCPUs (AMD EPYC).", "r²SCAN+rVV10 relaxation of a slab in our DFT code, 5 runs (80 to 205 atoms): 55 to 1,221 s each on 16 vCPUs (AMD EPYC).", "r²SCAN+rVV10 single point of a slab in our DFT code, 2 runs (205 atoms): 212 to 263 s each on 60 vCPUs (AMD EPYC).", "r²SCAN+rVV10 single point of a slab in our DFT code, 3 runs (80 to 125 atoms): 51 to 156 s each on 16 vCPUs (AMD EPYC, Intel Xeon)."]}